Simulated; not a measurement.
{"formula": "AgGa5Se8", "space_group": "C2", "property": "phonon spectrum", "method": {"name": "harmonic phonons by finite displacements in r²SCAN", "program": "The DFT code for the forces and phonopy 4.13 for the interpolation, with our own scripts for the force constants and sums", "known_error": "In our tests of r²SCAN on insulators without moments, the highest optical frequency at Γ, without any longitudinal shift, was typically 1.3% from the measured one (91 crystals) and the entropy at 298 K 1.2% (62), with nine in ten within about 6 and 4%, but one soft polar mode was 30% too low."}, "notes": ["The force constants are from frozen waves at 6 distinct wavevectors, on a superlattice that is at least 13 Å across.", "The LO–TO splitting is from Born charges and ε∞ found by perturbation theory with r²SCAN.", "The optical frequencies at Γ are without the shift of the longitudinal modes.", "The sums over the modes are given whether or not the crystal survives to each temperature, and leave out anharmonicity and thermal expansion.", "An instability between the calculated wavevectors could be missed, as could a weak one to a uniform strain.", "The Debye temperature is that of a Debye spectrum with the same mean frequency, and can lie far from the usual one, which rests on the sound waves.", "The dispersion's lines are in the reciprocal axes of the conventional cell, and run from Γ up to the wave that doubles the primitive cell. A point with * is interpolated, which is least sure for the lowest branches, and can make a real mode imaginary. At ζ = 0 the longitudinal modes have their shift for that direction.", "Wavevectors q are in the reciprocal axes of the conventional cell. After ≡ comes the shortest equivalent one.", "The remaining notes are on the crystal's structure and ground state.", "r²SCAN puts Cu's and Ag's filled d levels too high, so such a compound's gap is typically 0.6 to 1.1 eV too narrow, and can close."], "values": {"has_imaginary_modes": false, "highest_frequency_cm-1": 287, "optical_frequencies_at_gamma_cm-1": [42, 44, 47, 59, 63, 68, 76, 81, 84, 92, 93, 96, 109, 122, 128, 137, 152, 156, 159, 169, 176, 180, 184, 190, 195, 202, 203, 204, 218, 221, 231, 241, 246, 254, 258, 267, 270, 270, 275], "highest_longitudinal_frequency_at_gamma_cm-1": 287, "frequencies_at_zone_boundary_cm-1": {"q = (0, 0, 1/2)": [32, 32, 42, 47, 52, 54, 61, 64, 67, 80, 82, 86, 90, 92, 102, 102, 123, 123, 139, 141, 151, 155, 174, 175, 183, 184, 192, 198, 201, 202, 204, 219, 224, 233, 240, 252, 252, 260, 264, 269, 274, 286], "q = (1/2, 1/2, 0)": [34, 35, 42, 46, 52, 57, 64, 71, 77, 81, 82, 87, 90, 95, 98, 103, 119, 121, 142, 145, 156, 159, 164, 171, 176, 178, 184, 192, 203, 206, 216, 220, 226, 231, 243, 250, 255, 260, 265, 272, 278, 283], "q = (1, 0, 0) ≡ (0, 1, 0)": [40, 41, 46, 56, 62, 62, 64, 64, 67, 72, 80, 81, 86, 90, 90, 104, 104, 125, 137, 148, 155, 160, 166, 176, 178, 186, 188, 200, 202, 206, 213, 219, 222, 224, 250, 253, 257, 258, 273, 276, 277, 282], "q = (1/2, 1/2, 1/2)": [40, 44, 49, 54, 57, 61, 65, 76, 80, 82, 83, 88, 91, 96, 101, 104, 117, 120, 139, 144, 150, 152, 160, 167, 175, 184, 190, 190, 201, 206, 216, 221, 225, 230, 240, 250, 256, 261, 265, 268, 279, 285], "q = (1, 0, 1/2) ≡ (0, 1, 1/2)": [41, 45, 53, 57, 57, 62, 63, 70, 71, 76, 85, 88, 88, 90, 91, 104, 118, 120, 145, 150, 151, 153, 166, 166, 174, 182, 188, 200, 202, 207, 215, 217, 224, 228, 248, 248, 260, 261, 269, 269, 276, 284]}, "dispersion_cm-1": {"(ζ, 0, 0)": {"ζ = 0": [0, 0, 0, 42, 44, 47, 59, 63, 68, 76, 82, 84, 92, 93, 97, 109, 122, 129, 137, 152, 156, 159, 169, 177, 180, 184, 190, 195, 202, 204, 213, 219, 226, 231, 241, 251, 254, 258, 267, 270, 275, 284], "ζ = 1/2*": [32, 44, 46, 50, 56, 62, 65, 66, 74, 75, 83, 87, 89, 91, 98, 101, 119, 121, 140, 148, 155, 159, 163, 171, 178, 181, 185, 192, 201, 208, 216, 220, 225, 230, 246, 250, 253, 261, 265, 273, 278, 282], "ζ = 1": [40, 41, 46, 56, 62, 62, 64, 64, 67, 72, 80, 81, 86, 90, 90, 104, 104, 125, 137, 148, 155, 160, 166, 176, 178, 186, 188, 200, 202, 206, 213, 219, 222, 224, 250, 253, 257, 258, 273, 276, 277, 282]}, "(0, ζ, 0)": {"ζ = 0": [0, 0, 0, 42, 44, 47, 59, 63, 68, 76, 81, 84, 92, 93, 96, 109, 127, 128, 137, 152, 157, 159, 171, 177, 181, 184, 190, 196, 203, 204, 215, 218, 221, 231, 243, 246, 256, 258, 269, 270, 275, 282], "ζ = 1/2*": [30, 32, 45, 49, 50, 54, 59, 66, 69, 72, 80, 82, 86, 87, 94, 100, 115, 132, 141, 150, 159, 159, 169, 176, 177, 184, 187, 199, 202, 206, 215, 218, 224, 227, 248, 250, 256, 258, 271, 273, 278, 280], "ζ = 1": [40, 41, 46, 56, 62, 62, 64, 64, 67, 72, 80, 81, 86, 90, 90, 104, 104, 125, 137, 148, 155, 160, 166, 176, 178, 186, 188, 200, 202, 206, 213, 219, 222, 224, 250, 253, 257, 258, 273, 276, 277, 282]}, "(0, 0, ζ)": {"ζ = 0": [0, 0, 0, 42, 44, 47, 59, 63, 68, 77, 81, 84, 92, 94, 96, 109, 122, 128, 137, 152, 156, 159, 169, 180, 182, 187, 190, 195, 202, 203, 204, 221, 227, 231, 241, 252, 254, 261, 267, 270, 272, 284], "ζ = 1/4*": [17, 24, 35, 41, 48, 51, 60, 65, 67, 81, 82, 86, 87, 93, 96, 109, 122, 126, 137, 149, 154, 156, 172, 175, 184, 187, 193, 195, 201, 203, 204, 220, 225, 232, 241, 252, 253, 261, 265, 270, 273, 285], "ζ = 1/2": [32, 32, 42, 47, 52, 54, 61, 64, 67, 80, 82, 86, 90, 92, 102, 102, 123, 123, 139, 141, 151, 155, 174, 175, 183, 184, 192, 198, 201, 202, 204, 219, 224, 233, 240, 252, 252, 260, 264, 269, 274, 286]}}, "density_of_states": {"bin_width_cm-1": 20, "percent_of_modes": [0, 3, 10, 10, 12, 5, 4, 8, 7, 7, 8, 6, 8, 9, 2]}, "mean_frequency_cm-1": 153, "mean_frequency_by_element_cm-1": {"Ag": 85, "Ga": 171, "Se": 151}, "debye_temperature_of_the_mean_frequency_K": 294, "widest_gap_cm-1": 7, "branch_groups": [{"branches": 34, "range_cm-1": [0, 233], "kinetic_energy_percent": {"Se": 60, "Ga": 31}}, {"branches": 8, "range_cm-1": [240, 287], "kinetic_energy_percent": {"Ga": 57, "Se": 43}}], "zero_point_energy_meV_per_atom": 28.5, "vibrational_free_energy_meV_per_atom": {"50 K": 28, "100 K": 22, "200 K": 0, "298 K": -34, "600 K": -179, "1000 K": -432}, "vibrational_entropy_J_per_K_mol_atoms": {"50 K": 5.5, "100 K": 14.3, "200 K": 28.0, "298 K": 37.2, "600 K": 54.1, "1000 K": 66.7}, "isochoric_heat_capacity_J_per_K_mol_atoms": {"50 K": 8.9, "100 K": 16.7, "200 K": 22.1, "298 K": 23.6, "600 K": 24.6, "1000 K": 24.8}, "isochoric_specific_heat_at_298_K_J_per_g_K": 0.304, "mean_on_site_force_constant_N_per_m": {"Ag": 64, "Ga": 148, "Se": 129}, "rms_displacement_along_one_axis_at_298_K_Å": {"Ag": 0.152, "Ga": 0.109, "Se": 0.109}, "rms_displacement_along_one_axis_at_0_K_Å": {"Ag": 0.051, "Ga": 0.045, "Se": 0.044}, "rms_displacement_by_axis_at_298_K_Å": {"Ag": {"a": 0.156, "b": 0.149, "c": 0.152}, "Ga": {"a": 0.111, "b": 0.106, "c": 0.111}, "Se": {"a": 0.11, "b": 0.109, "c": 0.109}}}, "structure": {"cell": {"a": 7.946, "b": 11, "c": 7.99, "beta": 90.55}, "sites": [["Ag", "2a", 0, 0, 0], ["Ga", "2a", 0, 0.4788, 0], ["Ga", "2b", 0, 0.0108, 0.5], ["Ga", "2b", 0, 0.4932, 0.5], ["Ga", "4c", 0.2356, 0.2445, 0.2505], ["Se", "4c", -0.0001, 0.6218, 0.248], ["Se", "4c", 0.0224, 0.1374, 0.7376], ["Se", "4c", 0.2432, 0.8689, 0.4907], ["Se", "4c", 0.2433, 0.3534, 0.9927]], "relaxed_in": "r²SCAN", "starting_structure": "a guess, made by putting other elements into another crystal's structure, and relaxing or resizing it with learned potentials"}, "ground_state": {"method": "r²SCAN", "program": "dft", "energy_above_hull_meV_per_atom": 6, "magnetic_order": "none"}, "notes_on_the_results": {"notes": ["The zone's boundary is listed only where a wave doubles the cell. The softest mode there has 59% of its kinetic energy on Se and 40% on Ga, and moves the atoms mostly along a."]}, "run_times": {"this_property": ["r²SCAN single point, 196 runs: from 22 s (14 atoms, 192 k-points) to 6.1 min (28 atoms, 96 k-points) on 16 vCPUs, summing to 5.7 h.", "r²SCAN DFPT permittivity and Born charges with their ground state (14 atoms, 128 k-points, further k-points of its own for the field's response): 5.5 min on 16 vCPUs (Intel Xeon).", "phonopy, phonon spectrum and thermal properties from given force constants (14 atoms): 3 s on 4 vCPUs (AMD EPYC).", "phonopy, phonon density of states from given force constants (14 atoms): 2 s on 4 vCPUs (AMD EPYC).", "phonopy, phonon dispersion from given force constants (14 atoms): 1 s on 4 vCPUs (AMD EPYC).", "Together these used 93 vCPU-hours."]}}